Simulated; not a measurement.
{"series": "The wires of TaN (rock salt) along [111]", "what_changes": "the diameter, and with it the cross-section's shape and any surplus element", "about": "These values are gathered from the members' own records, and the series may have further members that aren't given here. A pair of members is compared in the methods that have both. The methods disagree on it if two put it in opposite orders, each by more than any stated margin, and it's otherwise too close to tell if one is within that margin. Signs are counted likewise. A percentage is null where the mean size is within the margin. Agreement between methods doesn't show that they're right.", "quantities": [{"quantity": "the ballistic conductance per area along [111], in 1/(fΩ m²)", "methods_and_checks": ["Plane-wave DFT in VASP, for perfect, free-standing cuts through the crystal, relaxed in r²SCAN in their shortest repeat, and scaled to each other method's lattice. PBEsol+SOC has spin–orbit coupling. Sizes are nominal. The ballistic conductance counts the open channels at 300 K, and isn't a resistivity. It hasn't been checked against measurements."], "members": [{"member": "0.42 nm, of Ta5N5", "note": "Ideal rock-salt TaN, our reference, is unstable: the interior of its thicker (100) and (110) films relaxed away from it. Such a distortion may be part of this wire's differences from the bulk. In r²SCAN, PBEsol, RPBE and PBEsol+SOC it has a gap, so only thermal carriers conduct, and their number is very unsure, as these functionals usually underestimate gaps. The work function is then counted from within that gap.", "r²SCAN": 0.0, "PBEsol": 0.0002, "RPBE": 0.0001, "PBEsol+SOC": 0.0007}, {"member": "0.65 nm, of Ta12N12", "note": "Ideal rock-salt TaN, our reference, is unstable: the interior of its thicker (100) and (110) films relaxed away from it. Such a distortion may be part of this wire's differences from the bulk. An atom moved by 2.2 Å from the ideal cut, so this has partly rebuilt itself, and may no longer have the named faces or the crystal's packing. It has moments in r²SCAN, unlike the bulk in these runs. r²SCAN tends to overestimate a metal's moments, so they may be too large or spurious. The methods differ by over half on the largest moment, which is part of their spread. In r²SCAN two starts ended in different states of the spins, and this is the lowest that we found. In r²SCAN, PBEsol, RPBE and PBEsol+SOC it has a gap, so only thermal carriers conduct, and their number is very unsure, as these functionals usually underestimate gaps. The work function is then counted from within that gap.", "r²SCAN": 0.0019, "PBEsol": 0.0096, "RPBE": 0.0042, "PBEsol+SOC": 0.0109}], "agreement": {"margin": 0.05, "all methods": {"on_each_member's_sign": {"agree": 0, "disagree": 0, "too_close_to_tell": 2}, "on_each_pair's_order": {"agree": 0, "disagree": 0, "too_close_to_tell": 1}}, "PBEsol against r²SCAN": {"on_each_member's_sign": {"agree": 0, "disagree": 0, "too_close_to_tell": 2}, "on_each_pair's_order": {"agree": 0, "disagree": 0, "too_close_to_tell": 1}, "mean_difference": 0.00395, "mean_absolute_difference_as_percent_of_the_mean_size": null, "mean_absolute_difference_in_changes_between_members_as_percent_of_their_mean_size": null}, "RPBE against r²SCAN": {"on_each_member's_sign": {"agree": 0, "disagree": 0, "too_close_to_tell": 2}, "on_each_pair's_order": {"agree": 0, "disagree": 0, "too_close_to_tell": 1}, "mean_difference": 0.0012, "mean_absolute_difference_as_percent_of_the_mean_size": null, "mean_absolute_difference_in_changes_between_members_as_percent_of_their_mean_size": null}, "PBEsol+SOC against r²SCAN": {"on_each_member's_sign": {"agree": 0, "disagree": 0, "too_close_to_tell": 2}, "on_each_pair's_order": {"agree": 0, "disagree": 0, "too_close_to_tell": 1}, "mean_difference": 0.00485, "mean_absolute_difference_as_percent_of_the_mean_size": null, "mean_absolute_difference_in_changes_between_members_as_percent_of_their_mean_size": null}}}, {"quantity": "the excess energy over the bulk and any surplus element, for the nominal surface, in J/m²", "methods_and_checks": ["Plane-wave DFT in VASP, for perfect, free-standing cuts through the crystal, relaxed in r²SCAN in their shortest repeat, and scaled to each other method's lattice. PBEsol+SOC has spin–orbit coupling. Sizes are nominal. The ballistic conductance counts the open channels at 300 K, and isn't a resistivity. It hasn't been checked against measurements."], "members": [{"member": "0.42 nm, of Ta5N5", "note": "Ideal rock-salt TaN, our reference, is unstable: the interior of its thicker (100) and (110) films relaxed away from it. Such a distortion may be part of this wire's differences from the bulk. In r²SCAN, PBEsol, RPBE and PBEsol+SOC it has a gap, so only thermal carriers conduct, and their number is very unsure, as these functionals usually underestimate gaps. The work function is then counted from within that gap.", "r²SCAN": 2.55, "PBEsol": 2.83, "RPBE": 2.06}, {"member": "0.65 nm, of Ta12N12", "note": "Ideal rock-salt TaN, our reference, is unstable: the interior of its thicker (100) and (110) films relaxed away from it. Such a distortion may be part of this wire's differences from the bulk. An atom moved by 2.2 Å from the ideal cut, so this has partly rebuilt itself, and may no longer have the named faces or the crystal's packing. It has moments in r²SCAN, unlike the bulk in these runs. r²SCAN tends to overestimate a metal's moments, so they may be too large or spurious. The methods differ by over half on the largest moment, which is part of their spread. In r²SCAN two starts ended in different states of the spins, and this is the lowest that we found. In r²SCAN, PBEsol, RPBE and PBEsol+SOC it has a gap, so only thermal carriers conduct, and their number is very unsure, as these functionals usually underestimate gaps. The work function is then counted from within that gap.", "r²SCAN": 2.05, "PBEsol": 2.44, "RPBE": 1.62}], "agreement": {"margin": 0.03, "all methods": {"on_each_member's_sign": {"agree": 2, "disagree": 0}, "on_each_pair's_order": {"agree": 1, "disagree": 0}}, "PBEsol against r²SCAN": {"on_each_member's_sign": {"agree": 2, "disagree": 0}, "on_each_pair's_order": {"agree": 1, "disagree": 0}, "mean_difference": 0.335, "mean_absolute_difference_as_percent_of_the_mean_size": 14.6, "mean_absolute_difference_in_changes_between_members_as_percent_of_their_mean_size": 22.0}, "RPBE against r²SCAN": {"on_each_member's_sign": {"agree": 2, "disagree": 0}, "on_each_pair's_order": {"agree": 1, "disagree": 0}, "mean_difference": -0.46, "mean_absolute_difference_as_percent_of_the_mean_size": 20.0, "mean_absolute_difference_in_changes_between_members_as_percent_of_their_mean_size": 12.0}}}]}